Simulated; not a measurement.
{"step": "CH3C(O)CHCCH* → CH3CCHCCH* + O*", "face": "Mo(321)", "method": "r²SCAN+rVV10 single points in two plane-wave PAW programs, our DFT code and VASP 6.6.1 (at 600 eV, mostly on its GW or hard potentials, with real-space projectors and from a rough start in RPBE), on a saddle and the minima on its two sides, as rev-vdW-DF2 made them from a learned potential's path. They share the slab of 66 atoms, the k-mesh and the smearing. Both values are without spin, so that they can be compared. rev-vdW-DF2 found no moment at the saddle, though r²SCAN may have a lower, magnetic state. The minima needn't be the lowest states of the reactants and products, and a star marks what is adsorbed. This tests the programs, and says nothing of the functional's own error.", "bonded": {"before": "C to 3 Mo (×2); C to 1 Mo (×2); O to 3 Mo", "top": "C to 3 Mo (×3); C to 1 Mo; O to 3 Mo", "after": "C to 3 Mo (×3); C to 1 Mo (×2); O to 3 Mo"}, "top_above_the_minimum_before_it_eV": {"our DFT code": 0.105, "VASP": 0.103, "difference": "0.002 eV, 1.9% of their mean size"}, "top_above_the_minimum_after_it_eV": {"our DFT code": 0.76, "VASP": 0.76, "difference": "0.000 eV, 0.0% of their mean size"}, "run_times": ["r²SCAN+rVV10 single point on a slab in our DFT code, with a search for lower electronic states, 3 runs (77 atoms): 396 to 496 s each on 16 vCPUs (Intel Xeon)."]}